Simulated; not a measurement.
{"material": "I4/mmm Ba₂ZrO₄(001) on I-42d SiO₂(001)", "family": "junctions of semiconductors and insulators", "design": {"substrate": "SiO2 I-42d", "film": "Ba2ZrO4", "fit": 1}, "method": "One abrupt interface between two stoichiometric slabs in vacuum, at 0 K, with the film strained to the substrate. Indices are on the axes of each space group's standard setting. Each crystal was relaxed beforehand in r²SCAN+rVV10 in VASP. The learned potential PET-MAD ranked its faces and endings, and with D3 chose the arrangement, and but for magnetic metals and some other magnets set the film's thinning and inner displacements and each slab's far face, which DFT holds as they are. r²SCAN+rVV10 in our DFT code (PAW, 480 eV, dipole correction) relaxed up to 6 Å on each side of the interface, and the same atoms of each slab alone, for up to three pairs of endings. The values are those of the pair with the highest work of separation less the cost of its two cuts, which is the potential's less what the bare slabs gain in DFT. That pair's bare substrate is then looked up in a table, made once beforehand, of the slabs that this library's calculations relaxed for the same cut of that face. The lowest in the same cell and on the same k-mesh is taken, unless one on another mesh, or in a smaller cell that tiles this one, is clearly lower. Any with more paired anions is passed over. The table's slab is run as it stands, in this cell and on this k-mesh, and here it's 0.95 J/m² lower than the search's own. So the work of separation, the substrate's bare levels and the dipole are that slab's. The bare film is the search's own, and may not be its lowest. The field that carries the joined cell's band edges to the interface is still fitted with the search's own slab. Band edges are those of the unstrained bulk crystals in HSE06, plus any spin–orbit shift, lined up by the atoms' potentials in each slab's middle, and followed to the interface along any field there. The spin–orbit shifts of Ba₂ZrO₄ are from r²SCAN in VASP.", "check_against_measurements": {"summary": "The valence offsets were compared with published measurements on 103 pairs, whatever face was measured, and the conduction offsets on 40, many of them derived from measured gaps. They were 0.91 and 0.93 eV off (root mean square). Half of the valence offsets were within 0.38 eV, but 19 missed by over 1 eV, and the worst by 3.9 eV. Sorted afterwards, those with a face that is said to be made neutral by a partly filled plane, or with a warning of a field, did no better than predicting no change, and those with a gap of over 6 eV were about 1.2 eV off. The work and the dipole are unchecked. About a fifth of the library was added after this comparison: most of its magnets, ordered alloys and semimetals, every crystal of over 24 atoms, and those with Pr, Nd or a noble gas.", "properties": {"valence offset": {"bar": "missed, with a mean error in a change of 0.92 eV, against a bar of 0.35 and 1.76 for predicting no change", "least_change_taken_as_resolved": "0.95 eV"}, "conduction offset": {"bar": "missed, with a mean error in a change of 0.70 eV, against a bar of 0.35 and 1.42 for predicting no change", "least_change_taken_as_resolved": "0.95 eV"}}}, "known_limit": "Our DFT code often warns that a k-mesh, which is shifted off Γ, lacks the crystal's symmetry. For 107 bulk crystals with that warning, the HSE06 gaps were within 0.1 eV of VASP's. Its effect on the slabs is untested.", "warnings": ["Nothing tests how far the two crystals would react in time, or whether this interface could be grown. Other faces, endings or oxygen contents can give very different values."], "caution": "Some of these results are doubtful; see the notes after them.", "substrate": {"formula": "SiO2", "space_group": "I-42d", "lattice_lengths_A": [4.886, 4.886, 7.298], "face": "(001)", "cells_in_the_ending": 1, "outer_planes_before_relaxing": "O, Si at 0.9 Å, O₂ at 1.8 Å, Si at 2.7 Å (the cut goes through a plane of O₂, and leaves it partly filled, with O)", "on_the_relaxed_bare_face": "each element's outermost atom lies at a depth of 0.0 Å for O and 1.1 Å for Si", "hse06_gap_eV": 7.83, "r2scan_rvv10_gap_without_spin_orbit_coupling_eV": 6.53, "spin_orbit_coupling_included": false, "bare_ionisation_energy_eV": 9.82, "bare_electron_affinity_eV": 1.99}, "film": {"formula": "Ba2ZrO4", "space_group": "I4/mmm", "lattice_lengths_A": [4.182, 4.182, 13.431], "face": "(001)", "cells_in_the_ending": 1, "outer_planes_before_relaxing": "BaO, ZrO₂ at 2.1 Å", "on_the_relaxed_bare_face": "each element's outermost atom lies at a depth of 0.0 Å for O, 0.1 Å for Ba and 2.0 Å for Zr", "note": "The lattice lengths are the unstrained crystal's, and the bare levels the strained film's.", "hse06_gap_eV": 4.61, "r2scan_rvv10_gap_without_spin_orbit_coupling_eV": 3.61, "spin_orbit_coupling_included": true, "bare_ionisation_energy_eV": 4.86, "bare_electron_affinity_eV": 0.26}, "fit": "5 cells of Ba₂ZrO₄(001) on 4 of SiO₂(001), with [120] along [100], in 95.5 Å² and 225 atoms; the film is strained by +4.5% and +4.5% in the plane and −2.5% along its normal", "values": {"valence_offset_eV": 2.34, "conduction_offset_eV": -0.88, "work_of_separation_J_per_m2": 1.23, "shortest_distance_across_A": 1.59, "interface_dipole_eV": -2.61, "alignment": "straddling (type I), with the lower conduction edge in Ba₂ZrO₄ and the higher valence edge in Ba₂ZrO₄"}, "standard_errors": {}, "definitions": {"valence_offset_eV": "The film's valence edge less the substrate's.", "conduction_offset_eV": "The film's conduction edge less the substrate's.", "work_of_separation_J_per_m2": "The energy to part the interface into two relaxed slabs, with the film still strained.", "shortest_distance_across_A": "The shortest distance between an atom of the substrate and one of the film.", "interface_dipole_eV": "How far joining raises the film's levels against the substrate's, from where a common vacuum level puts them."}, "search": ["the learned potential PET-MAD, with D3's dispersion, relaxed 32 placings, and has a work of separation of 2.21 J/m² for this one, against its own bare slabs", "SiO₂ ends, before relaxing and in one cell of its face, in O, Si at 0.9 Å, O₂ at 1.8 Å, Si at 2.7 Å (the cut goes through a plane of O₂, and leaves it partly filled, with O)", "Ba₂ZrO₄ ends, before relaxing and in one cell of its face, in BaO, ZrO₂ at 2.1 Å"], "other_endings": [], "bonding": "shortest distance across 1.59 Å (O–Si, the film's atom first); contacts within 1.17 times their covalent radii and 0.7 Å of both atoms' shortest: O–Si 2.1 per nm² at 1.59–1.60 Å, Ba–O 9.4 per nm² at 2.52–3.25 Å", "structure": {"cell_A": [[9.771, 0.0, 0.0], [0.0, 9.771, 0.0], [0.0, 0.0, 50.4]], "symbols": "O Si O O Si O O Si O O Si O O Si O O Si O O Si O O Si O O Si O O Si O O Si O O Si O O Si O O Si O O Si O O Si O O Si O O Si O O Si O O Si O O Si O O Si O O Si O O Si O O Si O O Si O O Si O O Si O O Si O O Si O O Si O O Si O O Si O O Si O O Si O O Si O O Si O O Si O O Si O O Si O O Ba Zr O O Ba O O Ba Zr O O Ba O O Ba Zr O O Ba O O Ba Zr O O Ba O O Ba Zr O O Ba O O Ba Zr O O Ba O O Ba Zr O O Ba O O Ba Zr O O Ba O O Ba Zr O O Ba O O Ba Zr O O Ba O O Ba Zr O O Ba O O Ba Zr O O Ba O O Ba Zr O O Ba O O Ba Zr O O Ba O O Ba Zr O O Ba O", "substrate_atoms": 120, "positions_from_the_learned_potential_A": [[2.18, 3.16, 7.07], [2.69, 4.27, 7.95], [4.2, 4.53, 8.37], [1.79, 0.42, 8.81], [0.33, 0.2, 9.49], [4.63, 1.56, 10.11], [0.55, 4.0, 10.67], [0.06, 2.61, 11.3], [1.2, 1.95, 12.23], [3.63, 2.93, 12.17], [2.44, 2.44, 13.13], [1.92, 3.66, 14.05], [2.97, 1.22, 14.05], [2.44, 4.89, 14.96], [3.66, 4.36, 15.87], [1.22, 0.53, 15.87], [0.0, 0.0, 16.78], [4.36, 1.22, 17.7], [0.53, 3.66, 17.7], [0.0, 2.44, 18.61], [1.18, 1.95, 19.55], [3.61, 3.07, 19.41], [2.5, 2.38, 20.34], [2.16, 3.41, 21.52], [3.1, 0.99, 20.9], [2.34, 4.73, 22.39], [3.29, 4.43, 23.7], [0.94, 0.81, 22.31], [0.01, 1.07, 23.61], [0.1, 2.7, 23.88], [2.18, 8.05, 7.07], [2.69, 9.16, 7.95], [4.2, 9.41, 8.37], [1.79, 5.3, 8.81], [0.33, 5.08, 9.49], [4.63, 6.45, 10.11], [0.55, 8.88, 10.67], [0.06, 7.49, 11.3], [1.2, 6.84, 12.23], [3.63, 7.82, 12.17], [2.44, 7.33, 13.13], [1.92, 8.55, 14.05], [2.97, 6.11, 14.05], [2.44, 9.77, 14.96], [3.66, 9.24, 15.87], [1.22, 5.41, 15.87], [0.0, 4.89, 16.78], [4.36, 6.11, 17.7], [0.53, 8.55, 17.7], [0.0, 7.33, 18.61], [1.27, 6.71, 19.43], [3.68, 7.75, 19.61], [2.43, 7.16, 20.45], [1.86, 8.36, 21.36], [2.87, 5.96, 21.48], [2.3, 0.03, 21.93], [3.36, 9.57, 23.13], [0.93, 5.11, 23.06], [0.01, 4.31, 24.14], [0.61, 0.32, 24.85], [7.07, 3.16, 7.07], [7.57, 4.27, 7.95], [9.09, 4.53, 8.37], [6.67, 0.42, 8.81], [5.22, 0.2, 9.49], [9.51, 1.56, 10.11], [5.44, 4.0, 10.67], [4.94, 2.61, 11.3], [6.08, 1.95, 12.23], [8.51, 2.93, 12.17], [7.33, 2.44, 13.13], [6.8, 3.66, 14.05], [7.86, 1.22, 14.05], [7.33, 4.89, 14.96], [8.55, 4.36, 15.87], [6.11, 0.53, 15.87], [4.89, 0.0, 16.78], [9.24, 1.22, 17.7], [5.41, 3.66, 17.7], [4.89, 2.44, 18.61], [6.06, 2.06, 19.62], [8.52, 3.03, 19.45], [7.45, 2.29, 20.37], [7.3, 3.14, 21.75], [8.01, 0.82, 20.76], [7.17, 4.53, 22.54], [8.23, 4.74, 23.76], [5.82, 0.63, 22.14], [4.82, 0.48, 23.42], [4.52, 2.03, 23.93], [7.07, 8.05, 7.07], [7.57, 9.16, 7.95], [9.09, 9.41, 8.37], [6.67, 5.3, 8.81], [5.22, 5.08, 9.49], [9.51, 6.45, 10.11], [5.44, 8.88, 10.67], [4.94, 7.49, 11.3], [6.08, 6.84, 12.23], [8.51, 7.82, 12.17], [7.33, 7.33, 13.13], [6.8, 8.55, 14.05], [7.86, 6.11, 14.05], [7.33, 9.77, 14.96], [8.55, 9.24, 15.87], [6.11, 5.41, 15.87], [4.89, 4.89, 16.78], [9.24, 6.11, 17.7], [5.41, 8.55, 17.7], [4.89, 7.33, 18.61], [6.12, 6.92, 19.58], [8.63, 7.58, 19.73], [7.35, 7.11, 20.6], [7.22, 8.25, 21.76], [7.37, 5.74, 21.48], [7.34, 0.06, 22.03], [8.27, 0.46, 23.31], [5.8, 4.44, 23.43], [4.62, 3.63, 24.24], [5.53, 9.3, 24.46], [2.32, 9.5, 43.33], [1.84, 2.38, 43.22], [2.63, 9.31, 41.32], [0.57, 0.59, 41.3], [3.55, 1.55, 41.33], [1.66, 2.47, 39.41], [2.44, 9.44, 39.23], [1.6, 2.51, 36.86], [2.58, 9.35, 36.68], [1.6, 2.51, 34.78], [3.55, 1.53, 34.78], [0.62, 0.56, 34.78], [2.58, 9.35, 32.88], [1.6, 2.51, 32.7], [2.6, 9.46, 30.33], [1.66, 2.44, 30.12], [2.51, 9.22, 28.23], [0.62, 0.57, 28.19], [3.58, 1.71, 28.26], [1.74, 2.2, 26.22], [3.07, 9.48, 26.38], [4.27, 3.64, 43.33], [3.79, 6.28, 43.22], [4.59, 3.45, 41.32], [2.52, 4.5, 41.3], [5.5, 5.46, 41.33], [3.61, 6.38, 39.41], [4.4, 3.57, 39.23], [3.55, 6.42, 36.86], [4.53, 3.49, 36.68], [3.55, 6.42, 34.78], [5.51, 5.44, 34.78], [2.57, 4.47, 34.78], [4.53, 3.49, 32.88], [3.55, 6.42, 32.7], [4.27, 3.63, 30.35], [3.48, 6.41, 30.1], [4.46, 3.61, 28.37], [2.53, 4.46, 28.13], [5.5, 5.45, 28.44], [4.1, 7.36, 25.38], [4.74, 3.76, 25.85], [8.18, 1.69, 43.33], [7.7, 4.33, 43.22], [8.5, 1.49, 41.32], [6.43, 2.55, 41.3], [9.41, 3.5, 41.33], [7.52, 4.43, 39.41], [8.3, 1.62, 39.23], [7.46, 4.47, 36.86], [8.44, 1.53, 36.68], [7.46, 4.46, 34.78], [9.41, 3.49, 34.78], [6.48, 2.51, 34.78], [8.44, 1.54, 32.88], [7.46, 4.47, 32.7], [8.33, 1.46, 30.39], [7.49, 4.53, 30.13], [8.51, 1.6, 28.28], [6.39, 2.68, 28.42], [9.45, 3.49, 28.37], [7.36, 4.52, 26.39], [8.07, 1.63, 26.39], [0.36, 5.59, 43.33], [9.65, 8.24, 43.22], [0.68, 5.4, 41.32], [8.38, 6.45, 41.3], [1.59, 7.41, 41.33], [9.48, 8.33, 39.41], [0.49, 5.53, 39.23], [9.42, 8.38, 36.86], [0.62, 5.44, 36.68], [9.42, 8.37, 34.78], [1.6, 7.4, 34.78], [8.44, 6.42, 34.78], [0.62, 5.44, 32.88], [9.42, 8.38, 32.7], [0.72, 5.5, 30.23], [9.32, 8.37, 30.1], [0.64, 5.41, 28.25], [8.54, 6.32, 28.12], [1.56, 7.38, 28.14], [8.87, 8.53, 26.1], [0.28, 4.69, 25.66], [6.22, 7.55, 43.33], [5.74, 0.42, 43.22], [6.54, 7.36, 41.32], [4.48, 8.41, 41.3], [7.45, 9.36, 41.33], [5.57, 0.52, 39.41], [6.35, 7.48, 39.23], [5.51, 0.56, 36.86], [6.49, 7.4, 36.68], [5.51, 0.56, 34.78], [7.46, 9.35, 34.78], [4.53, 8.38, 34.78], [6.48, 7.4, 32.88], [5.51, 0.56, 32.7], [6.8, 7.25, 30.39], [5.51, 0.62, 30.14], [6.4, 7.39, 28.32], [4.58, 8.35, 28.49], [7.44, 9.31, 28.3], [5.58, 0.79, 26.59], [6.48, 7.2, 26.32]], "relaxed_positions_A": [[2.18, 3.16, 7.07], [2.69, 4.27, 7.95], [4.2, 4.53, 8.37], [1.79, 0.42, 8.81], [0.33, 0.2, 9.49], [4.63, 1.56, 10.11], [0.55, 4.0, 10.67], [0.06, 2.61, 11.3], [1.2, 1.95, 12.23], [3.63, 2.93, 12.17], [2.44, 2.44, 13.13], [1.92, 3.66, 14.05], [2.97, 1.22, 14.05], [2.44, 4.89, 14.96], [3.66, 4.36, 15.87], [1.22, 0.53, 15.87], [0.0, 0.0, 16.78], [4.36, 1.22, 17.7], [0.53, 3.66, 17.7], [0.0, 2.44, 18.61], [1.19, 1.95, 19.54], [3.62, 3.03, 19.41], [2.52, 2.32, 20.35], [2.22, 3.32, 21.56], [3.11, 0.9, 20.84], [2.33, 4.7, 22.38], [3.24, 4.44, 23.71], [0.99, 0.76, 22.29], [0.05, 1.07, 23.59], [0.08, 2.7, 23.75], [2.18, 8.05, 7.07], [2.69, 9.16, 7.95], [4.2, 9.41, 8.37], [1.79, 5.3, 8.81], [0.33, 5.08, 9.49], [4.63, 6.45, 10.11], [0.55, 8.88, 10.67], [0.06, 7.49, 11.3], [1.2, 6.84, 12.23], [3.63, 7.82, 12.17], [2.44, 7.33, 13.13], [1.92, 8.55, 14.05], [2.97, 6.11, 14.05], [2.44, 9.77, 14.96], [3.66, 9.24, 15.87], [1.22, 5.41, 15.87], [0.0, 4.89, 16.78], [4.36, 6.11, 17.7], [0.53, 8.55, 17.7], [0.0, 7.33, 18.61], [1.27, 6.72, 19.42], [3.68, 7.73, 19.6], [2.44, 7.12, 20.45], [1.91, 8.3, 21.41], [2.88, 5.88, 21.4], [2.34, -0.02, 21.94], [3.43, 9.55, 23.12], [0.88, 5.1, 22.95], [-0.03, 4.31, 24.06], [0.64, 0.38, 24.87], [7.07, 3.16, 7.07], [7.57, 4.27, 7.95], [9.09, 4.53, 8.37], [6.67, 0.42, 8.81], [5.22, 0.2, 9.49], [9.51, 1.56, 10.11], [5.44, 4.0, 10.67], [4.94, 2.61, 11.3], [6.08, 1.95, 12.23], [8.51, 2.93, 12.17], [7.33, 2.44, 13.13], [6.8, 3.66, 14.05], [7.86, 1.22, 14.05], [7.33, 4.89, 14.96], [8.55, 4.36, 15.87], [6.11, 0.53, 15.87], [4.89, 0.0, 16.78], [9.24, 1.22, 17.7], [5.41, 3.66, 17.7], [4.89, 2.44, 18.61], [6.06, 2.03, 19.59], [8.52, 3.03, 19.44], [7.45, 2.28, 20.37], [7.28, 3.14, 21.72], [8.01, 0.8, 20.74], [7.13, 4.53, 22.51], [8.2, 4.72, 23.71], [5.86, 0.63, 22.16], [4.86, 0.52, 23.44], [4.52, 2.07, 23.87], [7.07, 8.05, 7.07], [7.57, 9.16, 7.95], [9.09, 9.41, 8.37], [6.67, 5.3, 8.81], [5.22, 5.08, 9.49], [9.51, 6.45, 10.11], [5.44, 8.88, 10.67], [4.94, 7.49, 11.3], [6.08, 6.84, 12.23], [8.51, 7.82, 12.17], [7.33, 7.33, 13.13], [6.8, 8.55, 14.05], [7.86, 6.11, 14.05], [7.33, 9.77, 14.96], [8.55, 9.24, 15.87], [6.11, 5.41, 15.87], [4.89, 4.89, 16.78], [9.24, 6.11, 17.7], [5.41, 8.55, 17.7], [4.89, 7.33, 18.61], [6.12, 6.92, 19.57], [8.62, 7.59, 19.71], [7.34, 7.11, 20.6], [7.23, 8.23, 21.76], [7.38, 5.71, 21.43], [7.36, 0.05, 22.02], [8.33, 0.42, 23.28], [5.73, 4.47, 23.32], [4.6, 3.67, 24.22], [5.57, 9.4, 24.54], [2.28, 9.6, 43.42], [1.8, 2.47, 43.3], [2.6, 9.41, 41.41], [0.53, 0.69, 41.39], [3.51, 1.64, 41.41], [1.62, 2.57, 39.49], [2.41, 9.54, 39.31], [1.56, 2.61, 36.94], [2.54, 9.45, 36.76], [1.56, 2.61, 34.86], [3.52, 1.63, 34.86], [0.58, 0.66, 34.86], [2.54, 9.45, 32.96], [1.56, 2.61, 32.78], [2.66, 9.55, 30.39], [1.61, 2.53, 30.2], [2.46, 9.34, 28.31], [0.59, 0.67, 28.3], [3.54, 1.82, 28.34], [1.59, 2.31, 26.34], [3.02, 9.59, 26.46], [4.23, 3.74, 43.42], [3.75, 6.38, 43.3], [4.55, 3.55, 41.41], [2.49, 4.6, 41.39], [5.46, 5.55, 41.41], [3.58, 6.48, 39.49], [4.36, 3.67, 39.31], [3.52, 6.52, 36.94], [4.5, 3.59, 36.76], [3.52, 6.52, 34.86], [5.47, 5.54, 34.86], [2.54, 4.57, 34.86], [4.5, 3.59, 32.96], [3.52, 6.52, 32.78], [4.24, 3.74, 30.44], [3.48, 6.55, 30.19], [4.42, 3.72, 28.48], [2.51, 4.56, 28.18], [5.49, 5.52, 28.49], [4.05, 7.47, 25.54], [4.79, 3.79, 25.8], [8.14, 1.78, 43.42], [7.66, 4.43, 43.3], [8.46, 1.59, 41.41], [6.4, 2.64, 41.39], [9.37, 3.6, 41.41], [7.49, 4.52, 39.49], [8.27, 1.72, 39.31], [7.43, 4.56, 36.94], [8.4, 1.63, 36.76], [7.43, 4.56, 34.86], [9.38, 3.59, 34.86], [6.45, 2.61, 34.86], [8.4, 1.63, 32.96], [7.43, 4.57, 32.78], [8.31, 1.48, 30.44], [7.46, 4.65, 30.22], [8.43, 1.7, 28.36], [6.38, 2.75, 28.49], [9.41, 3.57, 28.39], [7.37, 4.61, 26.46], [8.08, 1.66, 26.43], [0.33, 5.69, 43.42], [9.62, 8.34, 43.3], [0.64, 5.5, 41.41], [8.35, 6.55, 41.39], [1.56, 7.51, 41.41], [9.44, 8.43, 39.49], [0.45, 5.63, 39.31], [9.38, 8.47, 36.94], [0.59, 5.54, 36.76], [9.38, 8.47, 34.86], [1.56, 7.5, 34.86], [8.4, 6.52, 34.86], [0.59, 5.54, 32.96], [9.38, 8.48, 32.78], [0.67, 5.54, 30.33], [9.26, 8.49, 30.15], [0.63, 5.53, 28.38], [8.52, 6.41, 28.21], [1.57, 7.46, 28.3], [8.55, 8.8, 25.95], [0.27, 4.67, 25.58], [6.19, 7.65, 43.42], [5.71, 0.52, 43.3], [6.51, 7.45, 41.41], [4.44, 8.51, 41.39], [7.42, 9.46, 41.41], [5.53, 0.62, 39.49], [6.31, 7.58, 39.31], [5.47, 0.66, 36.94], [6.45, 7.5, 36.76], [5.47, 0.65, 34.86], [7.43, 9.45, 34.86], [4.49, 8.48, 34.86], [6.45, 7.5, 32.96], [5.47, 0.66, 32.78], [6.72, 7.36, 30.43], [5.46, 0.66, 30.22], [6.38, 7.48, 28.36], [4.55, 8.41, 28.46], [7.37, 9.4, 28.32], [5.46, 0.97, 26.66], [6.44, 7.2, 26.37]], "largest_force_eV_per_A": 0.057}, "notes_on_the_results": {"warnings": ["SiO₂'s bare levels, and so the dipole, are those of its partly filled plane, and may be far from a real surface's. So may the line-up, where the crystals hardly bond.", "In the slab of Ba₂ZrO₄, the elements' potentials have shifted from the bulk's by amounts that differ by 0.44 eV, and their mean places its edges.", "The joined cell has rearranged, moving an atom of O in SiO₂ by 2.1 Å and an atom of Ba in Ba₂ZrO₄ by 1.4 Å, and another search could end elsewhere.", "The crystals have begun to react or mix, and the values include that. These atoms have lost at least half of their shortest bonds to their own crystal, and are bonded to the other: 1 Ba of Ba₂ZrO₄ (from O to O) and 2 O of Ba₂ZrO₄ (from Zr to Si).", "Alone, the slab of SiO₂ has rearranged, moving an atom of O by 2.5 Å. Its bare levels are that slab's, and the work is measured against it.", "The method joins the film to the table's slab again only where under 0.5 J/m² of work is left, so this joined cell is the search's own, and may not be the lowest. A lower one would have a higher work, and could have another line-up and dipole.", "The comparison with measurements had each search's own bare slabs and joined cell, so it doesn't test a work that is found this way."]}, "run_times": ["structure search with the learned potential PET-MAD and D3 (225 atoms): 973 s on 16 vCPUs (AMD EPYC).", "r²SCAN+rVV10 potentials and edges of a bulk crystal in our DFT code, 2 runs (6 to 7 atoms): 6 to 8 s each on 16 vCPUs (AMD EPYC).", "HSE06 band edges of a bulk crystal in our DFT code, 2 runs (6 to 7 atoms): 8 to 9 s each on 16 vCPUs (AMD EPYC).", "r²SCAN+rVV10 relaxation of a slab in our DFT code, 3 runs (105 to 225 atoms): 87 to 812 s each on 16 vCPUs (Intel Xeon).", "r²SCAN+rVV10 single point of a slab in our DFT code, 3 runs (105 to 225 atoms): 39 to 136 s each on 16 vCPUs (Intel Xeon).", "r²SCAN+rVV10 single point of the table's slab in our DFT code (120 atoms): 38 s on 16 vCPUs (Intel Xeon).", "HSE06 band edges of SiO₂, at listed points and over the zone, in our DFT code (6 atoms): 9 s on 16 vCPUs (AMD EPYC).", "HSE06 band edges of Ba₂ZrO₄, at listed points and over the zone, in our DFT code (7 atoms): 14 s on 16 vCPUs (AMD EPYC)."]}